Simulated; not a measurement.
{"formula": "Th2CoAu", "space_group": "P2_1/m", "property": "plasma frequency and Fermi velocity", "method": {"name": "r²SCAN", "program": "The DFT code and BoltzTraP2 26.3.1", "known_error": "In our tests on 28 metals, its plasma frequencies missed the measured ones by 13% in the median and were mostly too high, most of all in the magnets Fe and FeSn, at 1.7 and 2.6 times the measured."}, "notes": ["BoltzTraP2 interpolated the bands from 2220 irreducible k-points. The sums over the Fermi surface are at 300 K, without spin–orbit coupling. The plasma frequency is Drude's, unscreened. All electrons are taken to have one mean free path λ, which isn't calculated. Correlations that make electrons heavier are left out."], "structure": {"cell": {"a": 5.913, "b": 4.241, "c": 8.103, "beta": 110.67}, "sites": [["Th", "2e", 0.2155, 0.25, 0.1601], ["Th", "2e", 0.249, 0.25, 0.7234], ["Co", "2e", 0.6908, 0.25, 0.039], ["Au", "2e", 0.688, 0.25, 0.5389]], "relaxed_in": "r²SCAN", "starting_structure": "a guess, made by putting other elements into another crystal's structure, and relaxing or resizing it with learned potentials"}, "values": {"plasma_frequency_eV": 3.86, "rms_fermi_velocity_1e5_m_per_s": 4.44, "resistivity_times_mean_free_path_1e-16_ohm_m2": 15.7, "lowest_plasma_frequency_eV": 3.56, "highest_plasma_frequency_eV": 4.09, "resistivity_times_mean_free_path_along_best_axis_1e-16_ohm_m2": 14.3, "resistivity_times_mean_free_path_along_worst_axis_1e-16_ohm_m2": 18.4}, "ground_state": {"method": "r²SCAN", "program": "dft", "energy_above_hull_meV_per_atom": 0, "magnetic_order": "none"}, "notes_on_the_results": {"notes": ["The plasma frequency is 4.09 eV at 16° from [101], 3.91 along b and 3.56 at 3° from [10−1], with a root mean square of 3.86. On their own k-mesh, these sums have 0.69 states per eV and atom at the Fermi level.", "The resistivity times λ is 14.3 × 10⁻¹⁶ Ω m² at 18° from [101], 15.0 along b and 18.4 along [10−1], with a harmonic mean of 15.7."]}, "run_times": {"this_property": ["r²SCAN single point with band energies, 8 runs (8 atoms, 240 k-points): from 12 s (bands at 112 k-points) to 56 s (bands at 818 k-points) on 16 vCPUs (Intel Xeon), summing to 4.2 min.", "BoltzTraP2, band interpolation and Boltzmann transport, 4 runs (8 atoms, 8 bands): from 3 s (112 irreducible k-points) to 23 s (2,220 irreducible k-points) on 4 vCPUs (AMD EPYC), summing to 36 s.", "Together these used 69 vCPU-minutes."]}}